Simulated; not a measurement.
{"material": "Fm-3m LaTe(100) on Pmc2₁ ScAlN₂(010) [wurtzite (10-10)]", "family": "metals on semiconductors and insulators", "design": {"substrate": "ScAlN2", "film": "LaTe", "fit": 1}, "method": "One abrupt interface between two stoichiometric slabs in vacuum, at 0 K, with the film strained to the substrate. Indices are on the axes of each space group's standard setting. Each crystal was relaxed beforehand in r²SCAN+rVV10 in VASP. The learned potential PET-MAD ranked its faces and endings, and with D3 chose the arrangement, and but for magnetic metals and some other magnets set the film's thinning and inner displacements and each slab's far face, which DFT holds as they are. r²SCAN+rVV10 in our DFT code (PAW, 480 eV, dipole correction) relaxed up to 6 Å on each side of the interface, and the same atoms of each slab alone, for up to three pairs of endings. The values are those of the pair with the highest work of separation less the cost of its two cuts, which is the potential's less what the bare slabs gain in DFT. Band edges are those of the unstrained bulk crystals in HSE06, plus any spin–orbit shift from r²SCAN in VASP, lined up by the atoms' potentials in each slab's middle, and followed to the interface along any field there.", "check_against_measurements": {"summary": "The barriers were compared with published measurements on 249 pairs, whatever face was measured and with a pair's two barriers related by its measured gap, and were 0.45 eV off for electrons and 0.53 for holes (root mean square), with the largest misses on wide gaps. Their differences between two substrates under one metal beat predicting none, though for electrons only narrowly without the gaps of over 5 eV, but those between two metals on one substrate didn't: they were 0.44 eV off against 0.38, though 70% of those measured at 0.2 eV or more had the right sign. The works were compared with those of 62 pairs, mostly from liquid drops on ceramics or glass and then raised by 28% (the median by which the solid metals' calculated surface energies exceed their liquids' measured surface tensions), and were 0.76 J/m² too high on average, most of all on nitrides, SiC and diamond, and their differences were worse than predicting none (1.04 against 0.54 J/m²). The dipole is unchecked. Where two metals' barriers were calculated to differ by 0.65 eV or more, the measured difference was typically a third of that, so a ranking of metals is the calculation's, and may not hold in real contacts. The 25 electron barriers that were calculated at 0.6 eV or less, with 1.5 eV or more for holes, were 0.5 eV too low on average. About a fifth of the library was added after this comparison: most of its magnets, ordered alloys and semimetals, every crystal of over 24 atoms, and those with Pr, Nd or a noble gas. Eleven electron barriers with those metals, seven of them Cr's, were then 0.77 eV off, or 0.43 without Cr on BN, which was 2.2 eV too low. Three more were stopped unfinished.", "properties": {"electron barrier": {"bar": "missed, with an error in a change of substrate of 0.63 eV, against a bar of 0.40 and 1.31 for predicting no change", "least_change_taken_as_resolved": "0.65 eV"}, "hole barrier": {"bar": "missed, with an error in a change of substrate of 0.80 eV, against a bar of 0.40 and 1.71 for predicting no change", "least_change_taken_as_resolved": "0.8 eV"}}, "failed": {"a barrier's change between two metals on one substrate": "an error of 0.44 eV, against a bar of 0.40 and 0.38 for predicting no change", "work of separation": "an error in a change of 1.04 J/m², against a bar of 0.45 and 0.54 for predicting no change"}}, "known_limit": "Against measurements of liquid metals on crystals with a gap, this method's works of separation did worse than predicting no change. They are those of ideal, clean faces, and can be many times the measured ones, above all on diamond, SiC and nitrides.", "warnings": ["Under this face, ScAlN₂'s ordered cell has planes with unlike shares of Sc and Al, where a random alloy's are alike. So its bare levels and the values belong to this ordering and ending, and needn't be the alloy's.", "ScAlN₂ is a small ordered cell, which stands for a crystal whose mixed atoms are usually disordered. Its gap and band edges may differ from a random one's by a few tenths of an eV.", "Nothing tests how far the two crystals would react in time, or whether this interface could be grown. Other faces, endings or oxygen contents can give very different values."], "substrate": {"formula": "ScAlN2", "space_group": "Pmc2_1", "lattice_lengths_A": [3.322, 5.916, 4.934], "face": "(010)", "cells_in_the_ending": 1, "outer_planes_before_relaxing": "ScN, AlN at 1.0 Å, AlN at 2.8 Å", "on_the_relaxed_bare_face": "each element's outermost atom lies at a depth of 0.0 Å for Sc, 0.0 Å for N and 0.9 Å for Al", "hse06_gap_eV": 4.21, "r2scan_rvv10_gap_without_spin_orbit_coupling_eV": 3.37, "spin_orbit_coupling_included": false, "bare_ionisation_energy_eV": 4.51, "bare_electron_affinity_eV": 0.3}, "film": {"formula": "LaTe", "space_group": "Fm-3m", "lattice_lengths_A": [6.466, 6.466, 6.466], "face": "(100)", "cells_in_the_ending": 1, "outer_planes_before_relaxing": "LaTe, LaTe at 3.2 Å", "on_the_relaxed_bare_face": "each element's outermost atom lies at a depth of 0.0 Å for Te and 0.4 Å for La", "note": "The lattice lengths are the unstrained crystal's, and the bare levels the strained film's.", "bare_work_function_eV": 2.71}, "fit": "3 cells of LaTe(100) on 4 of ScAlN₂(010), with [001] along [100], in 65.6 Å² and 152 atoms; the film is strained by +2.7% and +1.7% in the plane and −0.4% along its normal", "values": {"electron_barrier_eV": 1.47, "hole_barrier_eV": 2.74, "work_of_separation_J_per_m2": 1.13, "shortest_distance_across_A": 2.64, "interface_dipole_eV": 0.94}, "standard_errors": {}, "definitions": {"electron_barrier_eV": "The substrate's conduction edge less the Fermi level.", "hole_barrier_eV": "The Fermi level less the substrate's valence edge.", "work_of_separation_J_per_m2": "The energy to part the interface into two relaxed slabs, with the film still strained.", "shortest_distance_across_A": "The shortest distance between an atom of the substrate and one of the film.", "interface_dipole_eV": "How far joining raises the film's levels against the substrate's, from where a common vacuum level puts them."}, "search": ["the learned potential PET-MAD, with D3's dispersion, relaxed 32 placings, and has a work of separation of 1.23 J/m² for this one", "ScAlN₂ ends, before relaxing and in one cell of its face, in ScN, AlN at 1.0 Å, AlN at 2.8 Å", "LaTe ends, before relaxing and in one cell of its face, in LaTe, LaTe at 3.2 Å", "ScAlN₂'s indices are on its ordered cell's axes, and its (010) is the (10-10) face of its parent wurtzite"], "other_endings": [], "bonding": "shortest distance across 2.64 Å (La–N, the film's atom first); contacts within 1.17 times their covalent radii and 0.7 Å of both atoms' shortest: La–N 6.1 per nm² at 2.64–2.99 Å, Te–Sc 9.2 per nm² at 3.13–3.53 Å, La–Al 3.1 per nm² at 3.20–3.33 Å, La–Sc 6.1 per nm² at 3.39–3.44 Å", "structure": {"cell_A": [[-6.643, 0.0, 0.0], [-3.322, -9.868, 0.0], [0.0, 0.0, 48.0]], "symbols": "Sc N Al N N Al N Sc Sc N Al N N Al N Sc Sc N Al N N Al N Sc Sc N Al N N Al N Sc Sc N Al N N Al N Sc Sc N Al N N Al N Sc Sc N Al N N Al N Sc Sc N Al N N Al N Sc Sc N Al N N Al N Sc Sc N Al N N Al N Sc Sc N Al N N Al N Sc Sc N Al N N Al N Sc Sc N Al N N Al N Sc Sc N Al N N Al N Sc Sc N Al N N Al N Sc Sc N Al N N Al N Sc La Te La Te La Te La Te La Te La Te La Te La Te La Te La Te La Te La Te", "substrate_atoms": 128, "positions_from_the_learned_potential_A": [[-6.65, -4.96, 7.09], [-6.65, -2.07, 7.12], [-4.99, -2.5, 7.95], [-4.99, -4.42, 8.1], [-4.99, -1.96, 9.77], [-4.99, -0.09, 9.89], [-6.65, -4.63, 10.79], [-6.65, -2.46, 10.84], [-6.64, -4.93, 12.91], [-6.64, -2.16, 12.96], [-4.98, -2.56, 13.88], [-4.98, -4.44, 14.0], [-4.98, -1.97, 15.66], [-4.98, -0.09, 15.78], [-6.64, -4.63, 16.7], [-6.64, -2.46, 16.75], [-6.64, -4.93, 18.83], [-6.64, -2.16, 18.87], [-4.98, -2.56, 19.8], [-4.98, -4.44, 19.92], [-4.98, -1.97, 21.57], [-4.98, -0.09, 21.69], [-6.64, -4.63, 22.62], [-6.64, -2.46, 22.67], [-6.62, -4.93, 24.72], [-6.62, -2.16, 24.79], [-4.98, -2.56, 25.72], [-4.98, -4.43, 25.88], [-4.97, -1.96, 27.53], [-4.97, -0.07, 27.66], [-6.7, -4.59, 28.59], [-6.68, -2.46, 28.53], [-3.33, -4.96, 7.09], [-3.33, -2.07, 7.12], [-1.67, -2.5, 7.95], [-1.67, -4.42, 8.1], [-1.67, -1.96, 9.77], [-1.67, -0.09, 9.89], [-3.33, -4.63, 10.79], [-3.33, -2.46, 10.84], [-3.32, -4.93, 12.91], [-3.32, -2.16, 12.96], [-1.66, -2.56, 13.88], [-1.66, -4.44, 14.0], [-1.66, -1.97, 15.66], [-1.66, -0.09, 15.78], [-3.32, -4.63, 16.7], [-3.32, -2.46, 16.75], [-3.32, -4.93, 18.83], [-3.32, -2.16, 18.87], [-1.66, -2.56, 19.8], [-1.66, -4.44, 19.92], [-1.66, -1.97, 21.57], [-1.66, -0.09, 21.69], [-3.32, -4.63, 22.62], [-3.32, -2.46, 22.67], [-3.33, -4.93, 24.72], [-3.33, -2.16, 24.79], [-1.65, -2.57, 25.63], [-1.65, -4.44, 25.77], [-1.65, -1.99, 27.41], [-1.65, -0.1, 27.48], [-3.24, -4.6, 28.6], [-3.27, -2.46, 28.53], [-3.33, -0.03, 7.09], [-6.65, -7.01, 7.12], [-4.99, -7.44, 7.95], [-4.99, -9.36, 8.1], [-4.99, -6.9, 9.77], [-4.99, -5.02, 9.89], [-6.65, -9.56, 10.79], [-6.65, -7.4, 10.84], [-6.64, -9.86, 12.91], [-6.64, -7.09, 12.96], [-4.98, -7.49, 13.88], [-4.98, -9.37, 14.0], [-4.98, -6.9, 15.66], [-4.98, -5.03, 15.78], [-6.64, -9.56, 16.7], [-6.64, -7.4, 16.75], [-6.64, -9.86, 18.83], [-6.64, -7.09, 18.87], [-4.98, -7.49, 19.8], [-4.98, -9.37, 19.92], [-4.98, -6.9, 21.57], [-4.98, -5.03, 21.69], [-6.64, -9.56, 22.62], [-6.64, -7.4, 22.67], [-6.66, -9.87, 24.71], [-6.64, -7.08, 24.8], [-4.98, -7.48, 25.66], [-4.98, -9.36, 25.75], [-4.97, -6.88, 27.46], [-4.97, -4.98, 27.67], [-6.52, -9.56, 28.54], [-6.61, -7.44, 28.49], [-6.65, -0.03, 7.09], [-3.33, -7.01, 7.12], [-8.31, -7.44, 7.95], [-8.31, -9.36, 8.1], [-8.31, -6.9, 9.77], [-8.31, -5.02, 9.89], [-3.33, -9.56, 10.79], [-3.33, -7.4, 10.84], [-3.32, -9.86, 12.91], [-3.32, -7.09, 12.96], [-8.3, -7.49, 13.88], [-8.3, -9.37, 14.0], [-8.3, -6.9, 15.66], [-8.3, -5.03, 15.78], [-3.32, -9.56, 16.7], [-3.32, -7.4, 16.75], [-3.32, -9.86, 18.83], [-3.32, -7.09, 18.87], [-8.3, -7.49, 19.8], [-8.3, -9.37, 19.92], [-8.3, -6.9, 21.57], [-8.3, -5.03, 21.69], [-3.32, -9.56, 22.62], [-3.32, -7.4, 22.67], [-9.94, -9.87, 24.71], [-3.31, -7.08, 24.8], [-8.3, -7.49, 25.69], [-8.3, -9.36, 25.89], [-8.3, -6.88, 27.51], [-8.29, -4.96, 27.53], [-3.43, -9.56, 28.53], [-3.33, -7.44, 28.49], [-1.69, -2.44, 40.53], [-5.01, -2.44, 40.91], [-5.01, -2.43, 37.6], [-1.68, -2.43, 37.47], [-1.61, -2.56, 34.39], [-4.94, -2.39, 34.43], [-4.97, -3.15, 31.42], [-1.64, -2.48, 31.23], [-5.01, -5.73, 40.53], [-8.33, -5.73, 40.91], [-8.33, -5.72, 37.6], [-5.0, -5.72, 37.47], [-4.96, -5.7, 34.29], [-8.29, -5.77, 34.23], [-8.3, -5.43, 30.67], [-4.98, -6.28, 31.09], [-8.33, -9.02, 40.53], [-5.01, -9.02, 40.91], [-5.01, -9.01, 37.6], [-8.33, -9.01, 37.47], [-8.33, -9.0, 34.35], [-5.0, -9.09, 34.22], [-4.97, -9.41, 30.67], [-8.3, -8.72, 31.23]], "relaxed_positions_A": [[-6.65, -4.96, 7.09], [-6.65, -2.07, 7.12], [-4.99, -2.5, 7.95], [-4.99, -4.42, 8.1], [-4.99, -1.96, 9.77], [-4.99, -0.09, 9.89], [-6.65, -4.63, 10.79], [-6.65, -2.46, 10.84], [-6.64, -4.93, 12.91], [-6.64, -2.16, 12.96], [-4.98, -2.56, 13.88], [-4.98, -4.44, 14.0], [-4.98, -1.97, 15.66], [-4.98, -0.09, 15.78], [-6.64, -4.63, 16.7], [-6.64, -2.46, 16.75], [-6.64, -4.93, 18.83], [-6.64, -2.16, 18.87], [-4.98, -2.56, 19.8], [-4.98, -4.44, 19.92], [-4.98, -1.97, 21.57], [-4.98, -0.09, 21.69], [-6.64, -4.63, 22.62], [-6.64, -2.46, 22.67], [-6.62, -4.93, 24.74], [-6.63, -2.16, 24.78], [-4.98, -2.55, 25.73], [-4.98, -4.43, 25.86], [-4.98, -1.96, 27.51], [-4.98, -0.07, 27.69], [-6.68, -4.61, 28.56], [-6.65, -2.48, 28.57], [-3.33, -4.96, 7.09], [-3.33, -2.07, 7.12], [-1.67, -2.5, 7.95], [-1.67, -4.42, 8.1], [-1.67, -1.96, 9.77], [-1.67, -0.09, 9.89], [-3.33, -4.63, 10.79], [-3.33, -2.46, 10.84], [-3.32, -4.93, 12.91], [-3.32, -2.16, 12.96], [-1.66, -2.56, 13.88], [-1.66, -4.44, 14.0], [-1.66, -1.97, 15.66], [-1.66, -0.09, 15.78], [-3.32, -4.63, 16.7], [-3.32, -2.46, 16.75], [-3.32, -4.93, 18.83], [-3.32, -2.16, 18.87], [-1.66, -2.56, 19.8], [-1.66, -4.44, 19.92], [-1.66, -1.97, 21.57], [-1.66, -0.09, 21.69], [-3.32, -4.63, 22.62], [-3.32, -2.46, 22.67], [-3.33, -4.93, 24.74], [-3.32, -2.16, 24.78], [-1.66, -2.57, 25.68], [-1.66, -4.45, 25.79], [-1.66, -2.0, 27.44], [-1.66, -0.11, 27.5], [-3.27, -4.62, 28.56], [-3.3, -2.48, 28.57], [-3.33, -0.03, 7.09], [-6.65, -7.01, 7.12], [-4.99, -7.44, 7.95], [-4.99, -9.36, 8.1], [-4.99, -6.9, 9.77], [-4.99, -5.02, 9.89], [-6.65, -9.56, 10.79], [-6.65, -7.4, 10.84], [-6.64, -9.86, 12.91], [-6.64, -7.09, 12.96], [-4.98, -7.49, 13.88], [-4.98, -9.37, 14.0], [-4.98, -6.9, 15.66], [-4.98, -5.03, 15.78], [-6.64, -9.56, 16.7], [-6.64, -7.4, 16.75], [-6.64, -9.86, 18.83], [-6.64, -7.09, 18.87], [-4.98, -7.49, 19.8], [-4.98, -9.37, 19.92], [-4.98, -6.9, 21.57], [-4.98, -5.03, 21.69], [-6.64, -9.56, 22.62], [-6.64, -7.4, 22.67], [-6.66, -9.87, 24.73], [-6.65, -7.09, 24.78], [-4.98, -7.49, 25.67], [-4.98, -9.37, 25.75], [-4.98, -6.89, 27.44], [-4.98, -5.0, 27.67], [-6.52, -9.52, 28.52], [-6.61, -7.4, 28.52], [-6.65, -0.03, 7.09], [-3.33, -7.01, 7.12], [-8.31, -7.44, 7.95], [-8.31, -9.36, 8.1], [-8.31, -6.9, 9.77], [-8.31, -5.02, 9.89], [-3.33, -9.56, 10.79], [-3.33, -7.4, 10.84], [-3.32, -9.86, 12.91], [-3.32, -7.09, 12.96], [-8.3, -7.49, 13.88], [-8.3, -9.37, 14.0], [-8.3, -6.9, 15.66], [-8.3, -5.03, 15.78], [-3.32, -9.56, 16.7], [-3.32, -7.4, 16.75], [-3.32, -9.86, 18.83], [-3.32, -7.09, 18.87], [-8.3, -7.49, 19.8], [-8.3, -9.37, 19.92], [-8.3, -6.9, 21.57], [-8.3, -5.03, 21.69], [-3.32, -9.56, 22.62], [-3.32, -7.4, 22.67], [-9.94, -9.87, 24.73], [-3.31, -7.09, 24.78], [-8.3, -7.49, 25.71], [-8.3, -9.37, 25.88], [-8.3, -6.9, 27.5], [-8.3, -4.98, 27.58], [-3.43, -9.52, 28.52], [-3.34, -7.4, 28.51], [-1.66, -2.42, 40.6], [-4.98, -2.42, 40.98], [-4.98, -2.42, 37.67], [-1.65, -2.42, 37.54], [-1.64, -2.49, 34.45], [-4.97, -2.38, 34.48], [-4.97, -3.28, 31.46], [-1.65, -2.57, 31.23], [-4.98, -5.71, 40.6], [-8.3, -5.71, 40.98], [-8.3, -5.71, 37.67], [-4.97, -5.71, 37.54], [-4.96, -5.69, 34.27], [-8.29, -5.74, 34.31], [-8.32, -5.6, 30.85], [-4.99, -6.36, 31.08], [-8.3, -9.0, 40.6], [-4.98, -9.0, 40.98], [-4.98, -9.0, 37.67], [-8.3, -9.0, 37.54], [-8.31, -8.99, 34.37], [-4.98, -9.06, 34.28], [-4.97, -9.46, 30.66], [-8.29, -8.83, 31.25]], "largest_force_eV_per_A": 0.04}, "run_times": ["structure search with the learned potential PET-MAD and D3 (152 atoms): 293 s on 16 vCPUs (AMD EPYC).", "r²SCAN+rVV10 potentials and edges of a bulk crystal in our DFT code (8 atoms): 4 s on 16 vCPUs (AMD EPYC).", "HSE06 band edges of a bulk crystal in our DFT code (8 atoms): 5 s on 16 vCPUs (AMD EPYC).", "r²SCAN+rVV10 relaxation of a slab in our DFT code, 3 runs (24 to 152 atoms): 64 to 2,041 s each on 16 vCPUs (Intel Xeon).", "r²SCAN+rVV10 single point of a slab in our DFT code, 3 runs (24 to 152 atoms): 44 to 477 s each on 16 vCPUs (Intel Xeon)."]}